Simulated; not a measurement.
{"material": "P6₃/mmc AgCoO₂(0001) on Pbcm PbO(100)", "family": "junctions of semiconductors and insulators", "design": {"substrate": "PbO", "film": "AgCoO2", "fit": 1}, "method": "One abrupt interface between two stoichiometric slabs in vacuum, at 0 K, with the film strained to the substrate. Indices are on the axes of each space group's standard setting. Each crystal was relaxed beforehand in r²SCAN+rVV10 in VASP. The learned potential PET-MAD ranked its faces and endings, and with D3 chose the arrangement, and but for magnetic metals and some other magnets set the film's thinning and inner displacements and each slab's far face, which DFT holds as they are. r²SCAN+rVV10 in our DFT code (PAW, 480 eV, dipole correction) relaxed up to 6 Å on each side of the interface, and the same atoms of each slab alone, for up to three pairs of endings. The values are those of the pair with the highest work of separation less the cost of its two cuts, which is the potential's less what the bare slabs gain in DFT. Band edges are those of the unstrained bulk crystals in HSE06, plus any spin–orbit shift from r²SCAN in VASP, lined up by the atoms' potentials in each slab's middle, and followed to the interface along any field there.", "check_against_measurements": {"summary": "The valence offsets were compared with published measurements on 103 pairs, whatever face was measured, and the conduction offsets on 40, many of them derived from measured gaps. They were 0.91 and 0.93 eV off (root mean square). Half of the valence offsets were within 0.38 eV, but 19 missed by over 1 eV, and the worst by 3.9 eV. Sorted afterwards, those with a face that is said to be made neutral by a partly filled plane, or with a warning of a field, did no better than predicting no change, and those with a gap of over 6 eV were about 1.2 eV off. The work and the dipole are unchecked. About a fifth of the library was added after this comparison: most of its magnets, ordered alloys and semimetals, every crystal of over 24 atoms, and those with Pr, Nd or a noble gas.", "properties": {"valence offset": {"bar": "missed, with a mean error in a change of 0.92 eV, against a bar of 0.35 and 1.76 for predicting no change", "least_change_taken_as_resolved": "0.95 eV"}, "conduction offset": {"bar": "missed, with a mean error in a change of 0.70 eV, against a bar of 0.35 and 1.42 for predicting no change", "least_change_taken_as_resolved": "0.95 eV"}}}, "warnings": ["Nothing tests how far the two crystals would react in time, or whether this interface could be grown. Other faces, endings or oxygen contents can give very different values."], "caution": "Some of these results are doubtful; see the notes after them.", "substrate": {"formula": "PbO", "space_group": "Pbcm", "lattice_lengths_A": [5.915, 5.502, 4.724], "face": "(100)", "cells_in_the_ending": 1, "outer_planes_before_relaxing": "Pb₂, O₂ at 0.6 Å, O₂ at 2.2 Å, Pb₂ at 2.7 Å", "on_the_relaxed_bare_face": "each element's outermost atom lies at a depth of 0.0 Å for Pb and 0.6 Å for O", "hse06_gap_eV": 2.9, "r2scan_rvv10_gap_without_spin_orbit_coupling_eV": 2.45, "spin_orbit_coupling_included": true, "bare_ionisation_energy_eV": 5.45, "bare_electron_affinity_eV": 2.55}, "film": {"formula": "AgCoO2", "space_group": "P6_3/mmc", "lattice_lengths_A": [2.853, 2.853, 12.242], "face": "(0001)", "cells_in_the_ending": 2, "outer_planes_before_relaxing": "Ag, O₂ at 2.1 Å", "on_the_relaxed_bare_face": "each element's outermost atom lies at a depth of 0.0 Å for Ag, 1.8 Å for O and 2.8 Å for Co", "note": "The lattice lengths are the unstrained crystal's, and the bare levels the strained film's.", "hse06_gap_eV": 2.8, "r2scan_rvv10_gap_without_spin_orbit_coupling_eV": 1.12, "spin_orbit_coupling_included": true, "bare_ionisation_energy_eV": 5.5, "bare_electron_affinity_eV": 2.7}, "fit": "4 cells of AgCoO₂(0001) on 1 of PbO(100), with [1-100] along [001], in 26.0 Å² and 96 atoms; the film is strained by −3.6% and −4.4% in the plane and +1.6% along its normal", "values": {"valence_offset_eV": 1.47, "conduction_offset_eV": 1.37, "work_of_separation_J_per_m2": 0.92, "shortest_distance_across_A": 2.71, "interface_dipole_eV": 1.52, "alignment": "staggered (type II), with the lower conduction edge in PbO and the higher valence edge in AgCoO₂"}, "standard_errors": {}, "definitions": {"valence_offset_eV": "The film's valence edge less the substrate's.", "conduction_offset_eV": "The film's conduction edge less the substrate's.", "work_of_separation_J_per_m2": "The energy to part the interface into two relaxed slabs, with the film still strained.", "shortest_distance_across_A": "The shortest distance between an atom of the substrate and one of the film.", "interface_dipole_eV": "How far joining raises the film's levels against the substrate's, from where a common vacuum level puts them."}, "search": ["the learned potential PET-MAD, with D3's dispersion, relaxed 32 placings, and has a work of separation of 1.02 J/m² for this one", "PbO ends, before relaxing and in one cell of its face, in Pb₂, O₂ at 0.6 Å, O₂ at 2.2 Å, Pb₂ at 2.7 Å", "AgCoO₂(0001) is made neutral by a partly filled outer plane, and ends, before relaxing and in 2 cells of its face, in Ag, O₂ at 2.1 Å"], "other_endings": [], "bonding": "shortest distance across 2.71 Å (Ag–Pb, the film's atom first); contacts within 1.17 times their covalent radii and 0.7 Å of both atoms' shortest: Ag–Pb 7.7 per nm² at 2.71 Å", "structure": {"cell_A": [[4.724, 0.0, 0.0], [0.0, 5.502, 0.0], [0.0, 0.0, 60.48]], "symbols": "Pb Pb O O O O Pb Pb Pb Pb O O O O Pb Pb Pb Pb O O O O Pb Pb Pb Pb O O O O Pb Pb Ag O O Co Co O O Ag Ag O O Co Co O O Ag Ag O O Co Co O O Ag Ag O O Co Co O O Ag Ag O O Co Co O O Ag Ag O O Co Co O O Ag Ag O O Co Co O O Ag Ag O O Co Co O O Ag", "substrate_atoms": 32, "positions_from_the_learned_potential_A": [[3.55, 2.79, 6.63], [1.19, 5.42, 6.63], [3.56, 4.98, 7.19], [1.19, 3.23, 7.2], [1.19, 0.49, 8.79], [3.56, 2.22, 8.79], [1.2, 2.67, 9.35], [3.56, 0.04, 9.35], [3.54, 2.81, 12.56], [1.18, 5.44, 12.56], [3.54, 5.0, 13.13], [1.18, 3.25, 13.13], [1.18, 0.5, 14.72], [3.54, 2.25, 14.72], [1.18, 2.69, 15.29], [3.54, 0.06, 15.29], [3.54, 2.81, 18.48], [1.18, 5.44, 18.48], [3.54, 5.0, 19.05], [1.18, 3.25, 19.05], [1.18, 0.5, 20.64], [3.54, 2.25, 20.64], [1.18, 2.69, 21.21], [3.54, 0.06, 21.21], [3.58, 2.95, 24.38], [1.21, 0.08, 24.38], [3.65, 5.14, 24.99], [1.29, 3.4, 24.99], [1.3, 0.65, 26.55], [3.66, 2.39, 26.55], [1.2, 2.8, 27.1], [3.56, 0.23, 27.1], [3.67, 5.01, 53.85], [2.27, 4.99, 52.07], [4.58, 3.61, 52.11], [3.03, 3.61, 51.08], [0.67, 4.99, 51.13], [3.83, 4.99, 50.11], [1.44, 3.61, 50.12], [3.81, 4.98, 48.01], [1.45, 3.61, 48.01], [3.81, 4.99, 45.88], [1.45, 3.61, 45.88], [3.03, 3.61, 44.9], [0.66, 4.99, 44.9], [2.24, 4.99, 43.91], [4.61, 3.61, 43.91], [2.24, 4.99, 41.79], [4.6, 3.61, 41.79], [2.24, 4.99, 39.67], [4.6, 3.61, 39.67], [3.03, 3.61, 38.68], [0.66, 4.99, 38.68], [3.81, 4.99, 37.69], [1.45, 3.61, 37.69], [3.81, 4.98, 35.57], [1.45, 3.61, 35.57], [3.8, 5.0, 33.47], [1.44, 3.6, 33.47], [3.02, 3.6, 32.49], [0.66, 4.99, 32.49], [2.24, 4.96, 31.48], [4.6, 3.63, 31.47], [1.47, 3.43, 29.69], [3.67, 2.26, 53.85], [2.27, 2.24, 52.07], [4.58, 0.86, 52.11], [3.03, 0.86, 51.08], [0.67, 2.24, 51.13], [3.83, 2.24, 50.11], [1.44, 0.86, 50.12], [3.81, 2.23, 48.01], [1.45, 0.86, 48.01], [3.81, 2.23, 45.88], [1.45, 0.86, 45.88], [3.03, 0.86, 44.9], [0.66, 2.24, 44.9], [2.24, 2.24, 43.91], [4.61, 0.86, 43.91], [2.24, 2.24, 41.79], [4.6, 0.86, 41.79], [2.24, 2.24, 39.67], [4.6, 0.86, 39.67], [3.03, 0.86, 38.68], [0.66, 2.24, 38.68], [3.81, 2.24, 37.69], [1.45, 0.86, 37.69], [3.81, 2.23, 35.57], [1.45, 0.86, 35.57], [3.8, 2.23, 33.46], [1.44, 0.87, 33.46], [3.02, 0.86, 32.47], [0.66, 2.23, 32.46], [2.23, 2.26, 31.48], [4.59, 0.84, 31.48], [3.84, 5.16, 29.69]], "relaxed_positions_A": [[3.55, 2.79, 6.63], [1.19, 5.42, 6.63], [3.56, 4.98, 7.19], [1.19, 3.23, 7.2], [1.19, 0.49, 8.79], [3.56, 2.22, 8.79], [1.2, 2.67, 9.35], [3.56, 0.04, 9.35], [3.54, 2.81, 12.56], [1.18, 5.44, 12.56], [3.54, 5.0, 13.13], [1.18, 3.25, 13.13], [1.18, 0.5, 14.72], [3.54, 2.25, 14.72], [1.18, 2.69, 15.29], [3.54, 0.06, 15.29], [3.54, 2.81, 18.48], [1.18, 5.44, 18.48], [3.54, 5.0, 19.05], [1.18, 3.25, 19.05], [1.18, 0.5, 20.64], [3.54, 2.25, 20.64], [1.18, 2.69, 21.21], [3.54, 0.06, 21.21], [3.58, 2.95, 24.38], [1.22, 0.07, 24.38], [3.63, 5.13, 24.96], [1.27, 3.4, 24.96], [1.28, 0.64, 26.53], [3.64, 2.39, 26.53], [1.21, 2.81, 27.1], [3.57, 0.22, 27.1], [3.67, 5.01, 53.9], [2.26, 4.99, 52.11], [4.58, 3.61, 52.15], [3.02, 3.61, 51.12], [0.66, 4.99, 51.17], [3.82, 4.99, 50.16], [1.43, 3.61, 50.17], [3.8, 4.98, 48.05], [1.44, 3.61, 48.05], [3.8, 4.99, 45.93], [1.44, 3.61, 45.93], [3.02, 3.61, 44.94], [0.66, 4.99, 44.94], [2.24, 4.99, 43.95], [4.6, 3.61, 43.95], [2.23, 4.99, 41.83], [4.59, 3.61, 41.83], [2.23, 4.99, 39.71], [4.6, 3.61, 39.71], [3.02, 3.61, 38.73], [0.66, 4.99, 38.73], [3.8, 4.99, 37.74], [1.44, 3.61, 37.74], [3.8, 4.98, 35.62], [1.44, 3.61, 35.62], [3.8, 4.99, 33.5], [1.44, 3.6, 33.5], [3.02, 3.6, 32.5], [0.65, 4.99, 32.5], [2.24, 4.96, 31.48], [4.6, 3.63, 31.48], [1.45, 3.43, 29.73], [3.67, 2.26, 53.9], [2.26, 2.24, 52.11], [4.58, 0.86, 52.15], [3.02, 0.86, 51.12], [0.66, 2.24, 51.17], [3.82, 2.24, 50.16], [1.43, 0.86, 50.17], [3.8, 2.23, 48.05], [1.44, 0.86, 48.05], [3.8, 2.24, 45.93], [1.44, 0.86, 45.93], [3.02, 0.86, 44.94], [0.66, 2.24, 44.94], [2.24, 2.24, 43.95], [4.6, 0.86, 43.95], [2.23, 2.24, 41.83], [4.59, 0.86, 41.83], [2.23, 2.24, 39.71], [4.6, 0.86, 39.71], [3.02, 0.86, 38.73], [0.66, 2.24, 38.73], [3.8, 2.24, 37.74], [1.44, 0.86, 37.74], [3.8, 2.23, 35.62], [1.44, 0.86, 35.62], [3.8, 2.23, 33.49], [1.44, 0.86, 33.49], [3.02, 0.86, 32.48], [0.65, 2.23, 32.48], [2.23, 2.25, 31.49], [4.59, 0.84, 31.49], [3.81, 5.16, 29.74]], "largest_force_eV_per_A": 0.021}, "notes_on_the_results": {"warnings": ["Alone, the slab of AgCoO₂ has states deep in its gap, as a face that isn't fully reconstructed does. Its bare levels, the dipole and the work may therefore be far from a real surface's, and so may the line-up where the crystals hardly bond.", "The joined cell has rearranged, moving an atom of Ag in AgCoO₂ by 1.6 Å, and another search could end elsewhere.", "Alone, the slab of AgCoO₂ has rearranged, moving an atom of Ag by 1.6 Å, much as in the joined cell. Its bare levels are that slab's, and the work is measured against it."]}, "run_times": ["structure search with the learned potential PET-MAD and D3 (96 atoms): 213 s on 16 vCPUs (AMD EPYC).", "r²SCAN+rVV10 potentials and edges of a bulk crystal in our DFT code, 2 runs (8 atoms): 3 to 4 s each on 16 vCPUs (AMD EPYC).", "HSE06 band edges of a bulk crystal in our DFT code, 2 runs (8 atoms): 5 to 9 s each on 16 vCPUs (AMD EPYC).", "r²SCAN+rVV10 relaxation of a slab in our DFT code, 3 runs (32 to 96 atoms): 33 to 275 s each on 16 vCPUs (AMD EPYC).", "r²SCAN+rVV10 single point of a slab in our DFT code, 3 runs (32 to 96 atoms): 29 to 174 s each on 16 vCPUs (AMD EPYC, Intel Xeon)."]}